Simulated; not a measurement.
{"material": "P6₃mc CdSe(11-20) on Pca2₁ ZrO₂(100)", "family": "junctions of semiconductors and insulators", "design": {"substrate": "ZrO2 Pca2_1", "film": "CdSe", "fit": 1}, "method": "One abrupt interface between two stoichiometric slabs in vacuum, at 0 K, with the film strained to the substrate. Indices are on the axes of each space group's standard setting. Each crystal was relaxed beforehand in r²SCAN+rVV10 in VASP. The learned potential PET-MAD ranked its faces and endings, and with D3 chose the arrangement, and but for magnetic metals and some other magnets set the film's thinning and inner displacements and each slab's far face, which DFT holds as they are. r²SCAN+rVV10 in our DFT code (PAW, 480 eV, dipole correction) relaxed up to 6 Å on each side of the interface, and the same atoms of each slab alone, for up to three pairs of endings. The values are those of the pair with the highest work of separation less the cost of its two cuts, which is the potential's less what the bare slabs gain in DFT. Band edges are those of the unstrained bulk crystals in HSE06, plus any spin–orbit shift from r²SCAN in VASP, lined up by the atoms' potentials in each slab's middle, and followed to the interface along any field there.", "check_against_measurements": {"summary": "The valence offsets were compared with published measurements on 103 pairs, whatever face was measured, and the conduction offsets on 40, many of them derived from measured gaps. They were 0.91 and 0.93 eV off (root mean square). Half of the valence offsets were within 0.38 eV, but 19 missed by over 1 eV, and the worst by 3.9 eV. Sorted afterwards, those with a face that is said to be made neutral by a partly filled plane, or with a warning of a field, did no better than predicting no change, and those with a gap of over 6 eV were about 1.2 eV off. The work and the dipole are unchecked. About a fifth of the library was added after this comparison: most of its magnets, ordered alloys and semimetals, every crystal of over 24 atoms, and those with Pr, Nd or a noble gas.", "properties": {"valence offset": {"bar": "missed, with a mean error in a change of 0.92 eV, against a bar of 0.35 and 1.76 for predicting no change", "least_change_taken_as_resolved": "0.95 eV"}, "conduction offset": {"bar": "missed, with a mean error in a change of 0.70 eV, against a bar of 0.35 and 1.42 for predicting no change", "least_change_taken_as_resolved": "0.95 eV"}}}, "warnings": ["Nothing tests how far the two crystals would react in time, or whether this interface could be grown. Other faces, endings or oxygen contents can give very different values."], "caution": "Some of these results are doubtful; see the notes after them.", "substrate": {"formula": "ZrO2", "space_group": "Pca2_1", "lattice_lengths_A": [5.272, 5.064, 5.085], "face": "(100)", "cells_in_the_ending": 1, "outer_planes_before_relaxing": "O, O at 0.5 Å, Zr at 1.1 Å, Zr at 1.4 Å (the cut goes through a plane of O₂, and leaves it partly filled, with O)", "on_the_relaxed_bare_face": "each element's outermost atom lies at a depth of 0.0 Å for O and 0.9 Å for Zr", "hse06_gap_eV": 5.5, "r2scan_rvv10_gap_without_spin_orbit_coupling_eV": 4.39, "spin_orbit_coupling_included": true, "bare_ionisation_energy_eV": 8.54, "bare_electron_affinity_eV": 3.04}, "film": {"formula": "CdSe", "space_group": "P6_3mc", "lattice_lengths_A": [4.328, 4.328, 7.049], "face": "(11-20)", "cells_in_the_ending": 1, "outer_planes_before_relaxing": "Cd₂Se₂, Cd₂Se₂ at 2.2 Å", "on_the_relaxed_bare_face": "each element's outermost atom lies at a depth of 0.0 Å for Se and 0.7 Å for Cd", "note": "The lattice lengths are the unstrained crystal's, and the bare levels the strained film's.", "hse06_gap_eV": 1.46, "r2scan_rvv10_gap_without_spin_orbit_coupling_eV": 1.08, "spin_orbit_coupling_included": true, "bare_ionisation_energy_eV": 6.1, "bare_electron_affinity_eV": 4.64}, "fit": "1 cell of CdSe(11-20) on 2 of ZrO₂(100), with [0001] along [011], in 51.5 Å² and 128 atoms; the film is strained by +1.8% and −4.3% in the plane and +1.7% along its normal", "values": {"valence_offset_eV": 2.21, "conduction_offset_eV": -1.83, "work_of_separation_J_per_m2": 0.59, "shortest_distance_across_A": 2.29, "interface_dipole_eV": -0.23, "alignment": "straddling (type I), with the lower conduction edge in CdSe and the higher valence edge in CdSe"}, "standard_errors": {}, "definitions": {"valence_offset_eV": "The film's valence edge less the substrate's.", "conduction_offset_eV": "The film's conduction edge less the substrate's.", "work_of_separation_J_per_m2": "The energy to part the interface into two relaxed slabs, with the film still strained.", "shortest_distance_across_A": "The shortest distance between an atom of the substrate and one of the film.", "interface_dipole_eV": "How far joining raises the film's levels against the substrate's, from where a common vacuum level puts them."}, "search": ["the learned potential PET-MAD, with D3's dispersion, relaxed 32 placings, and has a work of separation of 0.62 J/m² for this one", "ZrO₂ ends, before relaxing and in one cell of its face, in O, O at 0.5 Å, Zr at 1.1 Å, Zr at 1.4 Å (the cut goes through a plane of O₂, and leaves it partly filled, with O)", "CdSe ends, before relaxing and in one cell of its face, in Cd₂Se₂, Cd₂Se₂ at 2.2 Å"], "other_endings": [], "bonding": "shortest distance across 2.29 Å (Cd–O, the film's atom first); contacts within 1.17 times their covalent radii and 0.7 Å of both atoms' shortest: Cd–O 3.9 per nm² at 2.29–2.30 Å, Se–Zr 3.9 per nm² at 2.88–2.90 Å", "structure": {"cell_A": [[5.064, 5.085, 0.0], [-5.064, 5.085, 0.0], [0.0, 0.0, 56.0]], "symbols": "O O Zr Zr O O O O Zr Zr O O O O Zr Zr O O O O Zr Zr O O O O Zr Zr O O O O Zr Zr O O O O Zr Zr O O O O Zr Zr O O O O Zr Zr O O O O Zr Zr O O O O Zr Zr O O O O Zr Zr O O O O Zr Zr O O O O Zr Zr O O Cd Cd Se Se Cd Cd Se Se Cd Cd Se Se Cd Cd Se Se Cd Cd Se Se Cd Cd Se Se Cd Cd Se Se Cd Cd Se Se Cd Cd Se Se Cd Cd Se Se Cd Cd Se Se", "substrate_atoms": 84, "positions_from_the_learned_potential_A": [[0.03, 8.92, 6.95], [-2.56, 6.23, 7.13], [1.22, 2.55, 7.9], [-1.23, 5.04, 8.06], [2.74, 3.48, 8.76], [0.1, 1.27, 9.01], [0.11, 3.8, 9.55], [-2.3, 5.95, 9.88], [-1.21, 7.63, 10.5], [-3.87, 5.06, 10.79], [2.21, 3.31, 11.38], [-0.18, 6.35, 11.8], [-0.18, 8.89, 12.12], [-2.89, 5.79, 12.59], [1.18, 2.55, 13.13], [-1.18, 5.09, 13.45], [2.89, 3.25, 13.99], [0.19, 1.27, 14.52], [0.19, 3.81, 14.7], [-2.17, 5.79, 15.23], [-1.18, 7.64, 15.76], [-3.88, 5.09, 16.09], [2.17, 3.25, 16.62], [-0.19, 6.36, 17.15], [-0.19, 8.9, 17.34], [-2.89, 5.79, 17.86], [1.18, 2.55, 18.4], [-1.18, 5.09, 18.72], [2.89, 3.25, 19.26], [0.18, 1.27, 19.75], [0.17, 3.82, 20.06], [-2.21, 5.84, 20.49], [-1.2, 7.61, 21.06], [-3.87, 5.1, 21.37], [2.24, 3.36, 21.9], [-0.09, 6.41, 22.34], [-0.12, 8.99, 22.92], [-2.71, 5.96, 23.15], [1.25, 2.53, 23.68], [-1.21, 5.13, 24.11], [2.53, 3.63, 24.65], [0.07, 1.47, 24.96], [0.03, 3.84, 6.95], [2.51, 6.23, 7.13], [1.22, 7.64, 7.9], [3.83, 5.04, 8.06], [-2.32, 3.48, 8.76], [0.1, 6.35, 9.01], [0.11, 8.89, 9.55], [2.77, 5.95, 9.88], [-1.21, 2.54, 10.5], [1.19, 5.06, 10.79], [-2.86, 3.31, 11.38], [-0.18, 1.26, 11.8], [-0.18, 3.8, 12.12], [2.17, 5.79, 12.59], [1.18, 7.64, 13.13], [3.88, 5.09, 13.45], [-2.17, 3.25, 13.99], [0.19, 6.36, 14.52], [0.19, 8.9, 14.7], [2.89, 5.79, 15.23], [-1.18, 2.55, 15.76], [1.18, 5.09, 16.09], [-2.89, 3.25, 16.62], [-0.19, 1.27, 17.15], [-0.19, 3.81, 17.34], [2.17, 5.79, 17.86], [1.18, 7.64, 18.4], [3.88, 5.09, 18.72], [-2.17, 3.25, 19.26], [0.18, 6.35, 19.75], [0.16, 8.9, 20.07], [2.86, 5.85, 20.49], [-1.2, 2.52, 21.06], [1.19, 5.11, 21.37], [-2.83, 3.36, 21.9], [-0.09, 1.32, 22.33], [-0.13, 3.9, 22.87], [2.36, 5.96, 23.13], [1.29, 7.61, 23.7], [3.85, 5.11, 24.12], [-2.42, 3.56, 24.64], [0.11, 6.54, 24.97], [-0.63, 7.32, 48.36], [-4.25, 5.87, 48.35], [-1.87, 5.19, 49.04], [3.76, 4.62, 49.05], [2.49, 4.78, 46.76], [-1.71, 3.91, 46.76], [0.67, 2.79, 46.66], [1.37, 7.17, 46.66], [-0.07, 7.29, 44.45], [0.79, 1.34, 44.44], [-1.87, 5.35, 44.51], [3.92, 4.61, 44.51], [2.5, 4.76, 42.29], [-1.74, 3.93, 42.29], [0.66, 2.84, 42.29], [1.43, 7.15, 42.29], [-0.03, 7.3, 40.09], [0.79, 1.38, 40.09], [-1.87, 5.39, 40.09], [3.96, 4.61, 40.09], [2.5, 4.76, 37.89], [-1.74, 3.93, 37.89], [0.66, 2.84, 37.89], [1.43, 7.15, 37.89], [-0.03, 7.3, 35.69], [0.79, 1.38, 35.69], [-1.87, 5.39, 35.69], [3.96, 4.61, 35.69], [2.5, 4.76, 33.49], [-1.74, 3.93, 33.49], [0.66, 2.84, 33.49], [1.43, 7.15, 33.49], [-0.03, 7.3, 31.29], [0.79, 1.38, 31.29], [-1.87, 5.39, 31.31], [3.97, 4.62, 31.31], [2.48, 4.75, 29.13], [-1.77, 3.91, 29.12], [0.65, 2.88, 29.13], [1.44, 7.15, 29.11], [-0.22, 7.33, 27.09], [0.84, 1.26, 27.1], [-1.86, 5.35, 26.95], [3.96, 4.66, 26.99]], "relaxed_positions_A": [[0.03, 8.92, 6.95], [-2.56, 6.23, 7.13], [1.22, 2.55, 7.9], [-1.23, 5.04, 8.06], [2.74, 3.48, 8.76], [0.1, 1.27, 9.01], [0.11, 3.8, 9.55], [-2.3, 5.95, 9.88], [-1.21, 7.63, 10.5], [-3.87, 5.06, 10.79], [2.21, 3.31, 11.38], [-0.18, 6.35, 11.8], [-0.18, 8.89, 12.12], [-2.89, 5.79, 12.59], [1.18, 2.55, 13.13], [-1.18, 5.09, 13.45], [2.89, 3.25, 13.99], [0.19, 1.27, 14.52], [0.19, 3.81, 14.7], [-2.17, 5.79, 15.23], [-1.18, 7.64, 15.76], [-3.88, 5.09, 16.09], [2.17, 3.25, 16.62], [-0.19, 6.36, 17.15], [-0.19, 8.9, 17.34], [-2.89, 5.79, 17.86], [1.18, 2.55, 18.4], [-1.18, 5.09, 18.72], [2.89, 3.25, 19.26], [0.19, 1.26, 19.74], [0.17, 3.82, 20.06], [-2.2, 5.84, 20.49], [-1.2, 7.6, 21.06], [-3.86, 5.1, 21.37], [2.24, 3.35, 21.89], [-0.07, 6.42, 22.33], [-0.09, 9.01, 22.94], [-2.7, 5.95, 23.15], [1.25, 2.52, 23.69], [-1.21, 5.13, 24.14], [2.57, 3.6, 24.63], [0.08, 1.48, 24.97], [0.03, 3.84, 6.95], [2.51, 6.23, 7.13], [1.22, 7.64, 7.9], [3.83, 5.04, 8.06], [-2.32, 3.48, 8.76], [0.1, 6.35, 9.01], [0.11, 8.89, 9.55], [2.77, 5.95, 9.88], [-1.21, 2.54, 10.5], [1.19, 5.06, 10.79], [-2.86, 3.31, 11.38], [-0.18, 1.26, 11.8], [-0.18, 3.8, 12.12], [2.17, 5.79, 12.59], [1.18, 7.64, 13.13], [3.88, 5.09, 13.45], [-2.17, 3.25, 13.99], [0.19, 6.36, 14.52], [0.19, 8.9, 14.7], [2.89, 5.79, 15.23], [-1.18, 2.55, 15.76], [1.18, 5.09, 16.09], [-2.89, 3.25, 16.62], [-0.19, 1.27, 17.15], [-0.19, 3.81, 17.34], [2.17, 5.79, 17.86], [1.18, 7.64, 18.4], [3.88, 5.09, 18.72], [-2.17, 3.25, 19.26], [0.19, 6.35, 19.74], [0.16, 8.91, 20.07], [2.87, 5.84, 20.48], [-1.19, 2.52, 21.06], [1.2, 5.1, 21.38], [-2.83, 3.34, 21.89], [-0.07, 1.33, 22.32], [-0.11, 3.92, 22.89], [2.37, 5.95, 23.13], [1.29, 7.6, 23.71], [3.85, 5.11, 24.15], [-2.37, 3.53, 24.63], [0.13, 6.52, 24.98], [-0.63, 7.35, 48.39], [-4.25, 5.9, 48.38], [-1.87, 5.22, 49.08], [3.75, 4.65, 49.08], [2.48, 4.81, 46.8], [-1.72, 3.94, 46.79], [0.67, 2.82, 46.69], [1.37, 7.2, 46.69], [-0.07, 7.33, 44.48], [0.78, 1.38, 44.48], [-1.88, 5.38, 44.55], [3.91, 4.65, 44.55], [2.49, 4.79, 42.33], [-1.74, 3.96, 42.32], [0.65, 2.88, 42.32], [1.42, 7.19, 42.32], [-0.04, 7.33, 40.13], [0.79, 1.42, 40.12], [-1.88, 5.42, 40.12], [3.95, 4.65, 40.13], [2.49, 4.79, 37.93], [-1.74, 3.96, 37.92], [0.65, 2.88, 37.92], [1.42, 7.19, 37.93], [-0.04, 7.33, 35.73], [0.79, 1.42, 35.72], [-1.88, 5.42, 35.72], [3.95, 4.65, 35.73], [2.49, 4.79, 33.53], [-1.74, 3.96, 33.52], [0.65, 2.88, 33.52], [1.42, 7.19, 33.53], [-0.04, 7.33, 31.33], [0.79, 1.41, 31.33], [-1.88, 5.42, 31.33], [3.96, 4.65, 31.34], [2.47, 4.79, 29.18], [-1.77, 3.94, 29.14], [0.64, 2.91, 29.16], [1.42, 7.19, 29.13], [-0.24, 7.32, 27.1], [0.78, 1.28, 27.13], [-1.9, 5.36, 26.95], [3.92, 4.66, 27.0]], "largest_force_eV_per_A": 0.032}, "notes_on_the_results": {"warnings": ["ZrO₂'s bare levels, and so the dipole, are those of its partly filled plane, and may be far from a real surface's. So may the line-up, where the crystals hardly bond."]}, "run_times": ["structure search with the learned potential PET-MAD and D3 (128 atoms): 338 s on 16 vCPUs (AMD EPYC).", "r²SCAN+rVV10 potentials and edges of a bulk crystal in our DFT code, 2 runs (4 to 12 atoms): 6 to 8 s each on 16 vCPUs (AMD EPYC, Intel Xeon).", "HSE06 band edges of a bulk crystal in our DFT code, 2 runs (4 to 12 atoms): 8 to 26 s each on 16 vCPUs (AMD EPYC, Intel Xeon).", "r²SCAN+rVV10 relaxation of a slab in our DFT code, 3 runs (44 to 128 atoms): 21 to 238 s each on 16 vCPUs (AMD EPYC).", "r²SCAN+rVV10 single point of a slab in our DFT code, 3 runs (44 to 128 atoms): 95 to 205 s each on 16 vCPUs (AMD EPYC)."]}